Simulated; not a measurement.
{"material": "R-3c LaAlO₃(01-12) on R-3m Bi₂GeTe₄(0001)", "family": "junctions of semiconductors and insulators", "design": {"substrate": "Bi2GeTe4", "film": "LaAlO3", "fit": 1}, "method": "One abrupt interface between two stoichiometric slabs in vacuum, at 0 K, with the film strained to the substrate. Indices are on the axes of each space group's standard setting. Each crystal was relaxed beforehand in r²SCAN+rVV10 in VASP. The learned potential PET-MAD ranked its faces and endings, and with D3 chose the arrangement, and but for magnetic metals and some other magnets set the film's thinning and inner displacements and each slab's far face, which DFT holds as they are. r²SCAN+rVV10 in our DFT code (PAW, 480 eV, dipole correction) relaxed up to 6 Å on each side of the interface, and the same atoms of each slab alone, for up to three pairs of endings. The values are those of the pair with the highest work of separation less the cost of its two cuts, which is the potential's less what the bare slabs gain in DFT. Band edges are those of the unstrained bulk crystals in HSE06, plus any spin–orbit shift, lined up by the atoms' potentials in each slab's middle, and followed to the interface along any field there. The spin–orbit shifts of Bi₂GeTe₄ are HSE06's own, on that build. They're how far the whole zone's edges move, against the mean potential, when the coupling is turned on. The spin–orbit shifts of LaAlO₃ are from r²SCAN in VASP. For LaAlO₃, VASP's first run ended with a residual of over 0.02 in its density, so the shifts are a second's, which left the kinetic energy's density unmixed.", "check_against_measurements": {"summary": "The valence offsets were compared with published measurements on 103 pairs, whatever face was measured, and the conduction offsets on 40, many of them derived from measured gaps. They were 0.91 and 0.93 eV off (root mean square). Half of the valence offsets were within 0.38 eV, but 19 missed by over 1 eV, and the worst by 3.9 eV. Sorted afterwards, those with a face that is said to be made neutral by a partly filled plane, or with a warning of a field, did no better than predicting no change, and those with a gap of over 6 eV were about 1.2 eV off. The work and the dipole are unchecked. About a fifth of the library was added after this comparison: most of its magnets, ordered alloys and semimetals, every crystal of over 24 atoms, and those with Pr, Nd or a noble gas.", "properties": {"valence offset": {"bar": "missed, with a mean error in a change of 0.92 eV, against a bar of 0.35 and 1.76 for predicting no change", "least_change_taken_as_resolved": "0.95 eV"}, "conduction offset": {"bar": "missed, with a mean error in a change of 0.70 eV, against a bar of 0.35 and 1.42 for predicting no change", "least_change_taken_as_resolved": "0.95 eV"}}}, "known_limit": "Our DFT code often warns that a k-mesh, which is shifted off Γ, lacks the crystal's symmetry. For 107 bulk crystals with that warning, the HSE06 gaps were within 0.1 eV of VASP's. Its effect on the slabs is untested.", "warnings": ["Nothing tests how far the two crystals would react in time, or whether this interface could be grown. Other faces, endings or oxygen contents can give very different values."], "caution": "Some of these results are doubtful; see the notes after them.", "substrate": {"formula": "Bi2GeTe4", "space_group": "R-3m", "lattice_lengths_A": [4.333, 4.333, 42.277], "face": "(0001)", "cells_in_the_ending": 1, "outer_planes_before_relaxing": "Te, Bi at 1.7 Å", "on_the_relaxed_bare_face": "each element's outermost atom lies at a depth of 0.0 Å for Te, 1.7 Å for Bi and 5.5 Å for Ge", "hse06_gap_eV": 0.11, "r2scan_rvv10_gap_without_spin_orbit_coupling_eV": 0.88, "spin_orbit_coupling_included": true, "bare_ionisation_energy_eV": 5.12, "bare_electron_affinity_eV": 5.01}, "film": {"formula": "LaAlO3", "space_group": "R-3c", "lattice_lengths_A": [5.35, 5.35, 13.066], "face": "(01-12)", "cells_in_the_ending": 1, "outer_planes_before_relaxing": "LaO, Al₂O₄ at 1.9 Å (the cut goes through a plane of La₂O₂, and leaves it partly filled, with LaO)", "on_the_relaxed_bare_face": "each element's outermost atom lies at a depth of 0.0 Å for O, 0.3 Å for La and 1.8 Å for Al", "note": "The lattice lengths are the unstrained crystal's, and the bare levels the strained film's.", "hse06_gap_eV": 5.29, "r2scan_rvv10_gap_without_spin_orbit_coupling_eV": 4.34, "spin_orbit_coupling_included": true, "bare_ionisation_energy_eV": 5.21, "bare_electron_affinity_eV": -0.08}, "fit": "3 cells of LaAlO₃(01-12) on 5 of Bi₂GeTe₄(0001), with [2-201] along [10-10], in 81.3 Å² and 220 atoms; the film is strained by −0.7% and −4.5% in the plane and +2.3% along its normal", "values": {"valence_offset_eV": null, "conduction_offset_eV": null, "work_of_separation_J_per_m2": null, "shortest_distance_across_A": 2.05, "interface_dipole_eV": null, "alignment": null}, "standard_errors": {}, "definitions": {"valence_offset_eV": "The film's valence edge less the substrate's.", "conduction_offset_eV": "The film's conduction edge less the substrate's.", "work_of_separation_J_per_m2": "The energy to part the interface into two relaxed slabs, with the film still strained.", "shortest_distance_across_A": "The shortest distance between an atom of the substrate and one of the film.", "interface_dipole_eV": "How far joining raises the film's levels against the substrate's, from where a common vacuum level puts them."}, "search": ["Bi₂GeTe₄ ends, before relaxing and in one cell of its face, in Te, Bi at 1.7 Å", "LaAlO₃ ends, before relaxing and in one cell of its face, in LaO, Al₂O₄ at 1.9 Å (the cut goes through a plane of La₂O₂, and leaves it partly filled, with LaO)"], "other_endings": [], "bonding": "shortest distance across 2.05 Å (O–Te, the film's atom first); contacts within 1.17 times their covalent radii and 0.7 Å of both atoms' shortest: O–Te 1.2 per nm² at 2.05 Å, La–Te 4.9 per nm² at 3.37–3.64 Å", "structure": {"cell_A": [[0.0, 7.504, 0.0], [-10.831, -3.752, 0.0], [0.0, 0.0, 60.48]], "symbols": "Te Bi Te Ge Te Bi Te Te Bi Te Ge Te Bi Te Te Bi Te Ge Te Bi Te Te Bi Te Ge Te Bi Te Te Bi Te Ge Te Bi Te Te Bi Te Ge Te Bi Te Te Bi Te Ge Te Bi Te Te Bi Te Ge Te Bi Te Te Bi Te Ge Te Bi Te Te Bi Te Ge Te Bi Te La O O O Al Al O O La La O O O O Al Al O O La La O O O O Al Al O O La La O O O O Al Al O O La La O O O O Al Al O O La O La O O O Al Al O O La La O O O O Al Al O O La La O O O O Al Al O O La La O O O O Al Al O O La La O O O O Al Al O O La O La O O O Al Al O O La La O O O O Al Al O O La La O O O O Al Al O O La La O O O O Al Al O O La La O O O O Al Al O O La O", "substrate_atoms": 70, "positions_from_the_learned_potential_A": [[-6.5, 1.25, 6.75], [-10.83, 3.75, 8.5], [-8.66, 2.5, 10.61], [-6.5, 1.25, 12.24], [-10.83, 3.75, 13.89], [-8.67, 2.5, 15.98], [-6.5, 1.25, 17.73], [-6.5, 3.75, 20.85], [-8.67, 2.5, 22.59], [-6.5, 1.25, 24.69], [-8.67, -0.0, 26.33], [-8.58, 2.47, 28.0], [-6.5, 1.24, 30.02], [-8.76, -0.0, 31.7], [-2.16, 1.25, 6.75], [-6.49, 3.75, 8.5], [-4.33, 2.5, 10.61], [-2.17, 1.25, 12.24], [-6.5, 3.75, 13.89], [-4.33, 2.5, 15.98], [-2.17, 1.25, 17.73], [-2.17, 3.75, 20.85], [-4.33, 2.5, 22.59], [-2.17, 1.25, 24.69], [-4.33, -0.0, 26.33], [-4.31, 2.5, 28.06], [-2.05, 1.1, 30.13], [-4.27, -0.05, 31.91], [-4.33, 5.0, 6.75], [-8.66, 0.0, 8.5], [-6.5, -1.25, 10.61], [-4.33, 5.0, 12.24], [-8.67, -0.0, 13.89], [-6.5, -1.25, 15.98], [-4.33, 5.0, 17.73], [-4.33, -0.0, 20.85], [-6.5, -1.25, 22.59], [-4.33, 5.0, 24.69], [-6.5, 3.75, 26.33], [-6.47, -1.21, 27.99], [-4.39, 4.95, 30.05], [-6.62, 3.78, 31.85], [-8.66, -2.5, 6.75], [-2.16, 3.75, 8.5], [-10.83, -1.25, 10.61], [-8.67, -2.5, 12.24], [-2.17, 3.75, 13.89], [-10.83, -1.25, 15.98], [-8.67, -2.5, 17.73], [-8.67, -0.0, 20.85], [-10.83, -1.25, 22.59], [-8.67, -2.5, 24.69], [0.0, 0.0, 26.33], [-0.02, 2.57, 28.02], [-8.88, -2.59, 30.09], [-0.03, 7.44, 32.2], [-10.83, 1.25, 6.75], [-4.33, 0.0, 8.5], [-2.16, 6.26, 10.61], [-10.83, 1.25, 12.24], [-4.33, -0.0, 13.89], [-2.17, 6.25, 15.98], [-10.83, 1.25, 17.73], [-0.0, 7.5, 20.85], [-2.17, 6.25, 22.59], [-10.83, 1.25, 24.69], [-2.17, 3.75, 26.33], [-2.25, 6.25, 28.0], [-0.0, 5.04, 30.04], [-2.12, 3.7, 31.68], [-5.78, 1.45, 53.45], [-7.25, -0.08, 53.73], [-2.1, -0.39, 51.93], [-3.88, 1.54, 51.82], [-7.49, -0.32, 51.9], [-3.84, -0.27, 51.55], [-5.63, -0.21, 51.66], [-3.86, 5.38, 51.65], [-5.65, 5.37, 49.87], [-5.66, 1.58, 49.79], [-3.75, -0.21, 49.76], [-3.96, 3.4, 49.85], [-5.67, -0.41, 47.98], [-3.75, 5.35, 47.95], [-3.86, -0.28, 47.88], [-7.47, -0.28, 47.88], [-2.05, -0.16, 47.78], [-3.97, 1.59, 47.81], [-5.66, 1.61, 45.94], [-5.67, 5.34, 45.96], [-7.39, -0.21, 45.95], [-3.95, -0.35, 45.95], [-2.06, -0.4, 44.11], [-3.75, 1.6, 44.09], [-7.48, -0.28, 44.02], [-3.87, -0.28, 44.02], [-5.67, -0.16, 43.92], [-3.98, 5.35, 43.94], [-5.67, 5.37, 42.07], [-5.68, 1.59, 42.09], [-3.79, -0.2, 42.08], [-3.96, 3.41, 42.08], [-5.68, -0.39, 40.25], [-3.76, 5.36, 40.22], [-3.87, -0.26, 40.18], [-7.49, -0.27, 40.14], [-2.06, -0.14, 40.07], [-3.99, 1.61, 40.13], [-5.69, 1.63, 38.26], [-5.7, 5.35, 38.17], [-7.4, -0.22, 38.21], [-3.94, -0.32, 38.31], [-2.1, -0.34, 36.35], [-3.86, 1.59, 36.42], [-3.89, 3.47, 36.25], [-3.88, -0.25, 36.52], [-5.62, -0.13, 36.21], [-3.89, 5.41, 36.32], [-2.27, 5.28, 34.58], [-0.62, 6.94, 34.2], [-2.17, 5.2, 53.45], [-3.64, 3.67, 53.73], [-9.32, -0.39, 51.93], [-0.27, 5.29, 51.82], [-3.88, 3.43, 51.9], [-0.22, 3.48, 51.55], [-2.02, 3.54, 51.66], [-0.25, 1.62, 51.65], [-2.03, 1.61, 49.87], [-2.05, 5.33, 49.79], [-0.14, 3.54, 49.76], [-0.35, 7.15, 49.85], [-2.06, 3.35, 47.98], [-0.14, 1.59, 47.95], [-0.25, 3.47, 47.88], [-3.86, 3.47, 47.88], [-9.28, -0.16, 47.78], [-0.36, 5.34, 47.81], [-2.05, 5.36, 45.94], [-2.06, 1.58, 45.96], [-3.78, 3.54, 45.95], [-0.34, 3.4, 45.95], [-9.28, -0.4, 44.11], [-0.14, 5.35, 44.09], [-3.87, 3.48, 44.02], [-0.26, 3.48, 44.02], [-2.06, 3.6, 43.92], [-0.37, 1.6, 43.94], [-2.06, 1.61, 42.07], [-2.07, 5.34, 42.09], [-0.17, 3.55, 42.08], [-0.35, 7.16, 42.08], [-2.07, 3.36, 40.25], [-0.15, 1.61, 40.22], [-0.26, 3.48, 40.17], [-3.87, 3.48, 40.14], [-9.29, -0.13, 40.06], [-0.38, 5.36, 40.1], [-2.06, 5.38, 38.23], [-2.06, 1.58, 38.15], [-3.79, 3.53, 38.22], [-0.35, 3.41, 38.27], [-9.31, -0.33, 36.38], [-0.27, 5.33, 36.34], [-0.27, 7.24, 36.03], [-0.28, 3.47, 36.45], [-2.05, 3.59, 36.22], [-0.24, 1.65, 36.14], [-9.03, -1.93, 34.52], [-7.53, -0.35, 34.4], [-9.39, -2.3, 53.45], [-0.03, 7.42, 53.73], [-5.71, 3.36, 51.93], [-7.49, -2.21, 51.82], [-0.27, 7.18, 51.9], [-7.45, 3.48, 51.55], [-9.24, 3.54, 51.66], [-7.47, 1.62, 51.65], [-9.26, 1.61, 49.87], [-9.27, -2.17, 49.79], [-7.37, 3.54, 49.76], [-7.57, -0.35, 49.85], [-9.28, 3.35, 47.98], [-7.36, 1.59, 47.95], [-7.47, 3.47, 47.88], [-0.25, 7.22, 47.88], [-5.66, 3.59, 47.78], [-7.58, -2.16, 47.81], [-9.27, -2.15, 45.94], [-9.28, 1.58, 45.96], [-0.17, 7.29, 45.95], [-7.56, 3.4, 45.95], [-5.67, 3.35, 44.11], [-7.36, -2.15, 44.09], [-0.26, 7.23, 44.02], [-7.48, 3.48, 44.02], [-9.28, 3.6, 43.92], [-7.59, 1.6, 43.94], [-9.28, 1.61, 42.07], [-9.29, -2.16, 42.09], [-7.4, 3.55, 42.08], [-7.57, -0.34, 42.08], [-9.29, 3.36, 40.25], [-7.37, 1.61, 40.22], [-7.49, 3.49, 40.17], [-0.26, 7.24, 40.14], [-5.69, 3.62, 40.06], [-7.61, -2.14, 40.12], [-9.3, -2.12, 38.22], [-9.33, 1.6, 38.14], [-0.16, 7.3, 38.18], [-7.63, 3.44, 38.28], [-5.73, 3.41, 36.42], [-7.47, -2.17, 36.41], [-7.44, -0.2, 36.22], [-7.53, 3.48, 36.49], [-9.25, 3.6, 36.0], [-7.48, 1.66, 36.31], [-5.6, 1.72, 34.57], [-4.03, 3.39, 34.41]], "relaxed_positions_A": [[-6.5, 1.25, 6.75], [-10.83, 3.75, 8.5], [-8.66, 2.5, 10.61], [-6.5, 1.25, 12.24], [-10.83, 3.75, 13.89], [-8.67, 2.5, 15.98], [-6.5, 1.25, 17.73], [-6.5, 3.75, 20.85], [-8.67, 2.5, 22.59], [-6.5, 1.25, 24.69], [-8.67, 0.0, 26.33], [-8.61, 2.52, 27.97], [-6.51, 1.24, 30.04], [-8.76, 0.03, 31.73], [-2.16, 1.25, 6.75], [-6.49, 3.75, 8.5], [-4.33, 2.5, 10.61], [-2.17, 1.25, 12.24], [-6.5, 3.75, 13.89], [-4.33, 2.5, 15.98], [-2.17, 1.25, 17.73], [-2.17, 3.75, 20.85], [-4.33, 2.5, 22.59], [-2.17, 1.25, 24.69], [-4.33, 0.0, 26.33], [-4.34, 2.52, 28.02], [-1.94, 1.12, 30.09], [-4.25, -0.02, 31.83], [-4.33, 5.0, 6.75], [-8.66, 0.0, 8.5], [-6.5, -1.25, 10.61], [-4.33, 5.0, 12.24], [-8.67, 0.0, 13.89], [-6.5, -1.25, 15.98], [-4.33, 5.0, 17.73], [-4.33, 0.0, 20.85], [-6.5, -1.25, 22.59], [-4.33, 5.0, 24.69], [-6.5, 3.75, 26.33], [-6.47, -1.22, 27.99], [-4.4, 4.95, 30.05], [-6.63, 3.79, 31.82], [-8.66, -2.5, 6.75], [-2.16, 3.75, 8.5], [-10.83, -1.25, 10.61], [-8.67, -2.5, 12.24], [-2.17, 3.75, 13.89], [-10.83, -1.25, 15.98], [-8.67, -2.5, 17.73], [-8.67, 0.0, 20.85], [-10.83, -1.25, 22.59], [-8.67, -2.5, 24.69], [0.0, 0.0, 26.33], [-0.01, 2.56, 27.96], [-8.94, -2.58, 30.08], [-0.11, 7.4, 32.3], [-10.83, 1.25, 6.75], [-4.33, 0.0, 8.5], [-2.16, 6.26, 10.61], [-10.83, 1.25, 12.24], [-4.33, 0.0, 13.89], [-2.17, 6.25, 15.98], [-10.83, 1.25, 17.73], [0.0, 7.5, 20.85], [-2.17, 6.25, 22.59], [-10.83, 1.25, 24.69], [-2.17, 3.75, 26.33], [-2.22, 6.26, 27.96], [0.03, 5.1, 30.05], [-2.09, 3.7, 31.66], [-5.78, 1.45, 53.51], [-7.25, -0.09, 53.79], [-2.1, -0.4, 51.99], [-3.88, 1.53, 51.88], [-7.49, -0.33, 51.97], [-3.83, -0.28, 51.61], [-5.63, -0.22, 51.72], [-3.86, 5.37, 51.72], [-5.64, 5.36, 49.94], [-5.66, 1.57, 49.85], [-3.75, -0.22, 49.82], [-3.96, 3.39, 49.91], [-5.67, -0.41, 48.04], [-3.75, 5.34, 48.02], [-3.86, -0.29, 47.95], [-7.47, -0.29, 47.95], [-2.05, -0.17, 47.85], [-3.97, 1.58, 47.87], [-5.66, 1.6, 46.01], [-5.67, 5.33, 46.02], [-7.39, -0.22, 46.01], [-3.95, -0.36, 46.01], [-2.06, -0.41, 44.18], [-3.75, 1.59, 44.15], [-7.48, -0.28, 44.08], [-3.87, -0.28, 44.08], [-5.67, -0.16, 43.98], [-3.98, 5.34, 44.01], [-5.67, 5.36, 42.14], [-5.68, 1.58, 42.16], [-3.78, -0.21, 42.15], [-3.96, 3.4, 42.15], [-5.68, -0.4, 40.31], [-3.76, 5.35, 40.29], [-3.87, -0.27, 40.24], [-7.49, -0.27, 40.21], [-2.06, -0.14, 40.1], [-3.99, 1.61, 40.17], [-5.69, 1.62, 38.32], [-5.7, 5.35, 38.23], [-7.38, -0.21, 38.25], [-3.95, -0.32, 38.35], [-2.11, -0.35, 36.36], [-3.87, 1.58, 36.47], [-3.9, 3.46, 36.31], [-3.88, -0.26, 36.57], [-5.61, -0.14, 36.23], [-3.89, 5.4, 36.37], [-2.29, 5.24, 34.65], [-0.58, 6.95, 34.24], [-2.17, 5.2, 53.51], [-3.64, 3.66, 53.79], [-9.32, -0.4, 51.99], [-0.27, 5.29, 51.88], [-3.88, 3.42, 51.97], [-0.22, 3.47, 51.61], [-2.02, 3.54, 51.72], [-0.24, 1.62, 51.72], [-2.03, 1.61, 49.94], [-2.05, 5.32, 49.85], [-0.14, 3.53, 49.82], [-0.35, 7.14, 49.91], [-2.06, 3.34, 48.04], [-0.14, 1.59, 48.02], [-0.25, 3.46, 47.95], [-3.86, 3.46, 47.95], [-9.27, -0.17, 47.85], [-0.36, 5.34, 47.87], [-2.05, 5.35, 46.01], [-2.06, 1.58, 46.02], [-3.78, 3.54, 46.01], [-0.34, 3.4, 46.01], [-9.28, -0.41, 44.18], [-0.14, 5.35, 44.15], [-3.87, 3.47, 44.08], [-0.26, 3.47, 44.08], [-2.06, 3.59, 43.98], [-0.37, 1.59, 44.01], [-2.06, 1.61, 42.14], [-2.07, 5.34, 42.16], [-0.17, 3.54, 42.15], [-0.35, 7.15, 42.15], [-2.07, 3.35, 40.31], [-0.15, 1.6, 40.29], [-0.26, 3.48, 40.23], [-3.87, 3.48, 40.21], [-9.29, -0.14, 40.09], [-0.38, 5.36, 40.14], [-2.06, 5.37, 38.29], [-2.07, 1.59, 38.22], [-3.78, 3.53, 38.27], [-0.36, 3.41, 38.32], [-9.31, -0.32, 36.44], [-0.28, 5.32, 36.36], [-0.26, 7.23, 36.12], [-0.27, 3.47, 36.51], [-2.05, 3.57, 36.27], [-0.23, 1.66, 36.17], [-9.06, -1.94, 34.6], [-7.55, -0.37, 34.43], [-9.39, -2.31, 53.51], [-0.02, 7.42, 53.79], [-5.71, 3.35, 51.99], [-7.49, -2.22, 51.88], [-0.27, 7.17, 51.97], [-7.44, 3.47, 51.61], [-9.24, 3.54, 51.72], [-7.47, 1.62, 51.72], [-9.25, 1.61, 49.94], [-9.27, -2.18, 49.85], [-7.36, 3.53, 49.82], [-7.57, -0.36, 49.91], [-9.28, 3.34, 48.04], [-7.36, 1.59, 48.02], [-7.47, 3.46, 47.95], [-0.25, 7.21, 47.95], [-5.66, 3.58, 47.85], [-7.58, -2.17, 47.87], [-9.27, -2.15, 46.01], [-9.28, 1.58, 46.02], [-0.17, 7.29, 46.01], [-7.56, 3.4, 46.01], [-5.67, 3.35, 44.18], [-7.36, -2.16, 44.15], [-0.26, 7.22, 44.08], [-7.48, 3.47, 44.08], [-9.28, 3.59, 43.98], [-7.59, 1.59, 44.01], [-9.28, 1.61, 42.14], [-9.29, -2.17, 42.16], [-7.39, 3.54, 42.15], [-7.57, -0.35, 42.15], [-9.29, 3.35, 40.31], [-7.37, 1.6, 40.29], [-7.49, 3.48, 40.23], [-0.26, 7.23, 40.21], [-5.69, 3.61, 40.09], [-7.61, -2.14, 40.16], [-9.3, -2.12, 38.29], [-9.32, 1.59, 38.2], [-0.15, 7.3, 38.2], [-7.64, 3.43, 38.33], [-5.73, 3.41, 36.47], [-7.48, -2.17, 36.45], [-7.43, -0.21, 36.26], [-7.53, 3.48, 36.53], [-9.24, 3.59, 36.03], [-7.46, 1.66, 36.33], [-5.6, 1.71, 34.64], [-4.02, 3.4, 34.46]], "largest_force_eV_per_A": 0.063}, "notes_on_the_results": {"warnings": ["Spin–orbit coupling may close or invert Bi₂GeTe₄'s gap, so its edges may be out by a few tenths of an eV.", "LaAlO₃'s bare levels, and so the dipole, are those of its partly filled plane, and may be far from a real surface's. So may the line-up, where the crystals hardly bond.", "The comparison with measurements had no search of the whole zone, and took every spin–orbit shift from r²SCAN, so it doesn't test how the edges of Bi₂GeTe₄ and LaAlO₃ are found here."], "why_null": "Values of valence_offset_eV, conduction_offset_eV, work_of_separation_J_per_m2, interface_dipole_eV and alignment that aren't known to be sound are left out."}, "run_times": ["structure search with the learned potential PET-MAD and D3 (220 atoms): 645 s on 16 vCPUs (AMD EPYC).", "r²SCAN+rVV10 potentials and edges of a bulk crystal in our DFT code, 2 runs (7 to 10 atoms): 7 to 9 s each on 16 vCPUs (AMD EPYC, Intel Xeon).", "HSE06 band edges of a bulk crystal in our DFT code, 2 runs (7 to 10 atoms): 6 to 14 s each on 16 vCPUs (AMD EPYC).", "r²SCAN+rVV10 relaxation of a slab in our DFT code, 3 runs (70 to 220 atoms): 85 to 2,576 s each on 16 vCPUs (Intel Xeon).", "r²SCAN+rVV10 single point of a slab in our DFT code, 3 runs (70 to 220 atoms): 111 to 706 s each on 16 vCPUs (AMD EPYC, Intel Xeon).", "HSE06 band edges of Bi₂GeTe₄, at listed points and over the zone, in our DFT code (7 atoms): 21 s on 16 vCPUs (Intel Xeon).", "HSE06 band edges of Bi₂GeTe₄ over the zone, without and with spin–orbit coupling, each started from r²SCAN, in our DFT code (7 atoms): 93 s on 16 vCPUs (Intel Xeon).", "HSE06 band edges of LaAlO₃, at listed points and over the zone, in our DFT code (10 atoms): 15 s on 16 vCPUs (AMD EPYC)."]}